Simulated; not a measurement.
{"series": "Single impacts of Ar at 25 eV on monoclinic HfO₂(-111), along the normal, aimed at point 2 of an evenly scattered sequence", "what_changes": "the surface's ending or coverage, and with it the atoms at the aim", "about": "These values are gathered from the members' own records, and the series may have further members that aren't given here. A pair of members is compared in the methods that have both. The methods disagree on it if two put it in opposite orders, each by more than any stated margin, and it's otherwise too close to tell if one is within that margin. Signs are counted likewise. A percentage is null where the mean size is within the margin. Agreement between methods doesn't show that they're right.", "quantities": [{"quantity": "the share of its energy that the projectile takes away, in %", "methods_and_checks": ["Each value is from one trajectory of a neutral atom into a slab at rest, by Born–Oppenheimer dynamics in VASP in the functional that is named. It hasn't been checked against measurements. The periodic cells are small, which can change what leaves and the damage. Such cells were tested against much larger ones with Ar, on a learned potential. Where either cell lost an atom off its top, both lost as many in about 70%. The counts of broken bonds differed by 28% of their mean. Bonds are judged by distance."], "members": [{"member": "bare monoclinic HfO₂(-111)", "note": "In r²SCAN: The Ar is reflected, and keeps 1.84 eV (7.4% of its energy). Nothing else leaves within 229 fs. No bond is left broken or new.", "r²SCAN": 7.4}, {"member": "chlorinated monoclinic HfO₂(-111), with 2.3 terminal Cl and 6.9 bridging Cl per nm²", "note": "In r²SCAN: The Ar is reflected, and keeps 1.69 eV (6.8% of its energy). Nothing else leaves within 418 fs. No bond is left broken or new.", "r²SCAN": 6.8}, {"member": "fluorinated monoclinic HfO₂(-111), with 18.3 F per nm²", "note": "In r²SCAN: The Ar is reflected, and keeps 1.07 eV (4.3% of its energy). Nothing else leaves within 534 fs. Once relaxed, atoms of the slab that have moved by over 1 Å: none. The furthest move is 0.69 Å. Bonds between its remaining atoms that are broken: 1 Hf–F. New ones: none. That is only a rearrangement, within 0.2 eV of the untouched slab's energy. Its own record lists a doubt.", "r²SCAN": 4.3}]}, {"quantity": "the projectile's greatest depth beneath the top layer of Hf atoms, in Å", "methods_and_checks": ["Each value is from one trajectory of a neutral atom into a slab at rest, by Born–Oppenheimer dynamics in VASP in the functional that is named. It hasn't been checked against measurements. That layer's height is the one above which the slab at rest has about one such atom per 30 Å²."], "members": [{"member": "bare monoclinic HfO₂(-111)", "note": "Its highest Hf, which is bonded to 6 O, lies 0.3 Å above that layer, and its highest atom of any kind 1.2 Å.", "r²SCAN": -0.75}, {"member": "chlorinated monoclinic HfO₂(-111), with 2.3 terminal Cl and 6.9 bridging Cl per nm²", "note": "Its highest Hf, which is bonded to 3 Cl and 4 O, lies 0.1 Å above that layer, and its highest atom of any kind 2.3 Å.", "r²SCAN": -1.84}, {"member": "fluorinated monoclinic HfO₂(-111), with 18.3 F per nm²", "note": "Its highest Hf, which is bonded to 3 O and 5 F, lies 0.3 Å above that layer, and its highest atom of any kind 2.1 Å. Its own record lists a doubt.", "r²SCAN": -1.03}]}, {"quantity": "the greatest kinetic energy of any of the slab's atoms, in eV", "methods_and_checks": ["Each value is from one trajectory of a neutral atom into a slab at rest, by Born–Oppenheimer dynamics in VASP in the functional that is named. It hasn't been checked against measurements."], "members": [{"member": "bare monoclinic HfO₂(-111)", "r²SCAN": 7.48}, {"member": "chlorinated monoclinic HfO₂(-111), with 2.3 terminal Cl and 6.9 bridging Cl per nm²", "r²SCAN": 15.49}, {"member": "fluorinated monoclinic HfO₂(-111), with 18.3 F per nm²", "note": "Its own record lists a doubt.", "r²SCAN": 7.62}]}, {"quantity": "the potential energy at the step with the greatest force on the projectile, in eV", "methods_and_checks": ["Single points in VASP on structures from one r²SCAN trajectory for each member, counted from the slab at rest and the projectile far away. All the methods share those structures, and what an impact leaves is partly chance, so their agreement doesn't make a jump between members a trend. No such energy has been checked against a measurement."], "members": [{"member": "bare monoclinic HfO₂(-111)", "r²SCAN": 14.16, "r²SCAN+rVV10": 13.9, "PBEsol": 13.29, "RPBE": 14.91, "HSE06": 14.33}, {"member": "chlorinated monoclinic HfO₂(-111), with 2.3 terminal Cl and 6.9 bridging Cl per nm²", "r²SCAN": 11.61, "r²SCAN+rVV10": 11.43, "PBEsol": 10.84, "RPBE": 11.93}, {"member": "fluorinated monoclinic HfO₂(-111), with 18.3 F per nm²", "note": "Its own record lists a doubt.", "r²SCAN": 7.61, "r²SCAN+rVV10": 7.44, "PBEsol": 7.1, "RPBE": 8.27}], "agreement": {"margin": 0.2, "all methods": {"on_each_member's_sign": {"agree": 3, "disagree": 0}, "on_each_pair's_order": {"agree": 3, "disagree": 0}}, "r²SCAN+rVV10 against r²SCAN": {"on_each_member's_sign": {"agree": 3, "disagree": 0}, "on_each_pair's_order": {"agree": 3, "disagree": 0}, "mean_difference": -0.203, "mean_absolute_difference_as_percent_of_the_mean_size": 1.8, "mean_absolute_difference_in_changes_between_members_as_percent_of_their_mean_size": 1.4}, "PBEsol against r²SCAN": {"on_each_member's_sign": {"agree": 3, "disagree": 0}, "on_each_pair's_order": {"agree": 3, "disagree": 0}, "mean_difference": -0.717, "mean_absolute_difference_as_percent_of_the_mean_size": 6.4, "mean_absolute_difference_in_changes_between_members_as_percent_of_their_mean_size": 5.5}, "RPBE against r²SCAN": {"on_each_member's_sign": {"agree": 3, "disagree": 0}, "on_each_pair's_order": {"agree": 3, "disagree": 0}, "mean_difference": 0.577, "mean_absolute_difference_as_percent_of_the_mean_size": 5.2, "mean_absolute_difference_in_changes_between_members_as_percent_of_their_mean_size": 6.6}}}]}